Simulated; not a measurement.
{"formula": "Ba2Ta6O15(SeO3)2", "space_group": "C2/m", "property": "band gap", "method": {"name": "HSE06, without phonons or spin–orbit coupling, but for the values that name the coupling", "program": "dft"}, "notes": ["HSE06's band edges were sought on its k-mesh, at points where the ground state's bands lie at or near their edges, and where its own levels pointed to a narrower gap. So a place that symmetry doesn't fix is usually taken from those bands, and is only rough.", "The change that spin–orbit coupling makes to the gap is from HSE06 made self-consistent with it.", "Coordinates of k are in the reciprocal axes of the conventional cell."], "structure": {"cell": {"a": 16.606, "b": 5.667, "c": 9.633, "beta": 97.18}, "sites": [["Ba", "4i", 0.1355, 0, 0.5338], ["Ta", "4i", 0.0996, 0, 0.9188], ["Ta", "4i", 0.3215, 0, 0.83], ["Ta", "4i", 0.4818, 0, 0.3334], ["Se", "4i", 0.2729, 0, 0.2692], ["O", "2a", 0, 0, 0], ["O", "4h", 0, 0.2799, 0.5], ["O", "4i", 0.2073, 0, 0.842], ["O", "4i", 0.3548, 0, 0.396], ["O", "4i", 0.4136, 0, 0.7164], ["O", "8j", 0.0632, 0.2403, 0.7783], ["O", "8j", 0.1458, 0.2502, 0.0519], ["O", "8j", 0.2201, 0.229, 0.333]], "relaxed_in": "r²SCAN", "starting_structure": "a guess, made by putting other elements into another crystal's structure, and relaxing or resizing it with learned potentials"}, "values": {"band_gap_eV": 4.44, "gap_type": "indirect", "valence_top_at": "zone-boundary point k = (1, 0, 0)", "conduction_bottom_at": "zone-boundary point k = (0, 0, 0.5)", "least_direct_gap_eV": 4.49, "least_direct_gap_at": "near k = (1.02, 0, −0.39)", "band_gap_with_spin_orbit_eV": 4.34, "least_direct_gap_with_spin_orbit_eV": 4.47}, "ground_state": {"method": "r²SCAN", "program": "dft", "energy_above_hull_meV_per_atom": 0, "band_gap_eV": 3.43, "band_gap_with_spin_orbit_eV": 3.31, "magnetic_order": "none"}, "notes_on_the_results": {"on_the_method": {"known_error": "In our tests on 35 oxides of early transition metals to which it gave over 4 eV, HSE06's gap was always wider than the measured one, mostly an edge of absorption, by 1.0 eV on average."}}, "run_times": {"this_property": ["HSE06 single point with band energies, 2 runs (31 atoms): 38 s (10 k-points, bands at 2 k-points) and 39 s (12 k-points, bands at 6 k-points) on 16 vCPUs (AMD EPYC).", "HSE06+SOC single point with band energies (31 atoms, 10 k-points, bands at 2 k-points): 1.8 min on 32 vCPUs (AMD EPYC).", "Together these used 78 vCPU-minutes."]}}